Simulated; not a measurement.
{"formula": "CaTi(PO4)2", "space_group": "C2/c", "property": "Bader charges", "method": {"name": "r²SCAN, with Bader's analysis of the density", "program": "our DFT code", "known_error": "In our tests on over 100 crystals, our DFT code's and VASP's mean charges of an element differed by 0.01 e in the median, and by about 0.3 e at most, in perchlorates, where our DFT code's match a calculation with all the electrons."}, "notes": ["Sites are numbered by element in the order of the structure's list, and are given only where an element's atoms differ by 0.05 e or more.", "A Bader charge is not an oxidation state: in a salt it's usually smaller, and in an alloy it also counts how the atoms share the space.", "Our own script averages the atoms' charges, and gives any maximum of the density on a bond between two like atoms of a non-metal or metalloid to those atoms.", "The remaining notes are on the crystal's structure and ground state.", "In a wide-gap oxide of Ti, V, Nb, Ta, Mo or W, the gap in r²SCAN is typically 0 to 15% below the measured edge of absorption, by our tests."], "values": {"mean_charges_e": {"Ca": 1.7, "Ti": 2.45, "P": 3.89, "O": -1.49}, "charges_of_unlike_sites_e": {"O1": -1.56, "O2": -1.49, "O3": -1.48, "O4": -1.43}, "mean_basin_volumes_Å3": {"Ca": 12.5, "Ti": 6.7, "P": 2.8, "O": 15.1}}, "structure": {"cell": {"a": 15.896, "b": 5.19, "c": 7.981, "beta": 117.79}, "sites": [["Ca", "4e", 0, 0.6664, 0.25], ["Ti", "4c", 0.25, 0.25, 0], ["P", "8f", 0.1371, 0.2339, 0.2511], ["O", "8f", 0.0405, 0.2819, 0.0874], ["O", "8f", 0.1385, 0.0269, 0.8477], ["O", "8f", 0.16, 0.4576, 0.3968], ["O", "8f", 0.2181, 0.2265, 0.1979]], "relaxed_in": "r²SCAN", "starting_structure": "a guess, made by putting other elements into another crystal's structure, and relaxing or resizing it with learned potentials"}, "ground_state": {"method": "r²SCAN", "program": "our DFT code", "energy_above_hull_meV_per_atom": 5, "magnetic_order": "none"}, "run_times": {"this_property": ["Our DFT code, r²SCAN single point with Bader charges (24 atoms, 135 k-points): 14 s on 16 vCPUs (AMD EPYC)."]}}